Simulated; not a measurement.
{"series": "Adsorption of aromatic rings on Mo(110), with half a layer of O in threefold hollows (2×1)", "what_changes": "the ring", "about": "These values are gathered from the members' own records, and the series may have further members that aren't given here. A pair of members is compared in the methods that have both. The methods disagree on it if two put it in opposite orders, each by more than any stated margin, and it's otherwise too close to tell if one is within that margin. Signs are counted likewise. A percentage is null where the mean size is within the margin. Agreement between methods doesn't show that they're right.", "quantities": [{"quantity": "adsorption energy, in eV", "methods_and_checks": ["Plane-wave PAW DFT, with one adsorbate in a periodic slab's cell. A learned potential proposed the poses, r²SCAN+rVV10 relaxed the best, and the other functionals took its lowest structure, which they relaxed again on metals and left as it was elsewhere, so another form may be lower in them. Each value is for the lowest structure found in which the adsorbate stays whole, counted from the clean slab and the free adsorbate, and is negative for binding. A member that reacted in every start, or in effect in its lowest structure, is missing. Reactions weren't searched for and no barrier was calculated, so a member with no remark on a lower product may be only metastable too. Members can also differ in their cell, as each one's coverage shows, and unlike surfaces in their slab's thickness and in how fully they're ended."], "members": [{"member": "C6H6", "note": "0.9 per nm²; no bond to the surface; its class is unchecked against measurements", "r²SCAN+rVV10": -0.75, "rev-vdW-DF2": -0.61, "vdW-DF2": -0.55}, {"member": "pyridine", "note": "0.9 per nm²; N bonded to the surface's Mo at 2.34 Å; its class is unchecked against measurements", "r²SCAN+rVV10": -1.3, "rev-vdW-DF2": -1.15, "vdW-DF2": -0.83}, {"member": "pyrrole", "note": "0.9 per nm²; C partly bonded to the surface's Mo at 2.78 Å, hydrogen-bonded; its class is unchecked against measurements", "r²SCAN+rVV10": -1.05, "rev-vdW-DF2": -0.89, "vdW-DF2": -0.7}, {"member": "thiophene", "note": "0.9 per nm²; S bonded to the surface's Mo at 2.74 Å; its class is unchecked against measurements", "r²SCAN+rVV10": -0.86, "rev-vdW-DF2": -0.73, "vdW-DF2": -0.58}, {"member": "imidazole", "note": "0.9 per nm²; N bonded to the surface's Mo at 2.30 Å; the search also met a lower product of a reaction, at -2.15 eV in r²SCAN+rVV10; its class is unchecked against measurements", "r²SCAN+rVV10": -1.44, "rev-vdW-DF2": -1.28, "vdW-DF2": -0.94}, {"member": "triazole", "note": "0.9 per nm²; N bonded to the surface's Mo at 2.27 Å, hydrogen-bonded; its class is unchecked against measurements", "r²SCAN+rVV10": -1.38, "rev-vdW-DF2": -1.23, "vdW-DF2": -1.0}, {"member": "benzotriazole", "note": "0.9 per nm²; N bonded to the surface's Mo at 2.11 Å; its class is unchecked against measurements", "r²SCAN+rVV10": -2.2, "rev-vdW-DF2": -1.99, "vdW-DF2": -1.39}], "agreement": {"margin": 0.05, "all methods": {"on_each_member's_sign": {"agree": 7, "disagree": 0}, "on_each_pair's_order": {"agree": 19, "disagree": 1, "too_close_to_tell": 1}}, "rev-vdW-DF2 against r²SCAN+rVV10": {"on_each_member's_sign": {"agree": 7, "disagree": 0}, "on_each_pair's_order": {"agree": 20, "disagree": 0, "too_close_to_tell": 1}, "mean_difference": 0.157, "mean_absolute_difference_as_percent_of_the_mean_size": 12.2, "mean_absolute_difference_in_changes_between_members_as_percent_of_their_mean_size": 5.0}, "vdW-DF2 against r²SCAN+rVV10": {"on_each_member's_sign": {"agree": 7, "disagree": 0}, "on_each_pair's_order": {"agree": 19, "disagree": 1, "too_close_to_tell": 1}, "mean_difference": 0.427, "mean_absolute_difference_as_percent_of_the_mean_size": 33.3, "mean_absolute_difference_in_changes_between_members_as_percent_of_their_mean_size": 40.9}}}]}